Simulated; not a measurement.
{"formula": "RuICl2", "space_group": "Cmcm", "property": "a calculation that gave no result", "of": {"calculation": "the spins' linear response", "settings": {"transition": "Curie", "functional": "r2SCAN"}}, "method": {"name": "the spins' linear response, for the crystal as relaxed in r²SCAN+rVV10", "program": "dft"}, "notes": ["The remaining notes are on the crystal's structure and ground state.", "Without a U, r²SCAN+rVV10 can turn an insulating oxide or halide with moments into a metal.", "r²SCAN+rVV10 can give a metal moments that are too large, or that the real one lacks, and can choose the wrong order."], "caution": "The crystal's structure or ground state is in some doubt; see the notes after the results.", "structure": {"cell": {"a": 10.852, "b": 6.685, "c": 5.76}, "sites": [["Ru", "4a", 0, 0, 0], ["I", "4c", 0, 0.3356, 0.25], ["Cl", "8g", 0.1525, 0.8678, 0.25]], "relaxed_in": "r²SCAN+rVV10", "starting_structure": "a guess, made by putting other elements into another crystal's structure, and relaxing or resizing it with learned potentials"}, "ground_state": {"method": "r²SCAN+rVV10", "program": "dft", "energy_above_hull_meV_per_atom": 19, "magnetic_order": "ferromagnetic", "kind_of_order_is_decided_in_this_method": false}, "notes_on_the_results": {"notes": ["The calculation in r²SCAN gave no ordering temperature. In this calculation the moments die, so there is nothing to couple.", "The remaining notes are on the crystal's structure and ground state.", "The magnetic order is undecided, since the lowest states are too close to rank with confidence."]}, "run_times": {"this_calculation": ["r²SCAN single point (8 atoms, 72 k-points, spin-polarised, light settings): 12 s on 4 vCPUs (Intel Xeon)."]}}